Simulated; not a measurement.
{"property": "nucleation of a metal on a surface: a small cluster, flat against heaped", "metal": "Ti", "atoms": 3, "substrate": "TiN(111), with a full layer of O in the places of the next N", "series": ["Ti clusters on TiN(111), with a full layer of O in the places of the next N, by the number of atoms", "Clusters of 3 atoms on TiN(111), with a full layer of O in the places of the next N, by the metal", "Clusters of 3 Ti atoms, by the substrate"], "slab": "The slab was cut from the bulk crystal, with 7 atomic layers, of which 4 are Ti. The lowest 3 are held at the bulk's places. A held layer of O covers its back. Its cell has 108 atoms. The full, ordered layer is an idealised ending.", "method": "Plane-wave PAW DFT, with a dipole correction, a 3×3 k-mesh and 0.15 eV of Gaussian smearing, from which the energies are extrapolated to none. r²SCAN+rVV10 (cutoff 570 eV) chose the structures. RPBE (510 eV) and PBEsol (510 eV) relaxed those again wherever they give a value, with no wider search. All are on r²SCAN+rVV10's lattice. In the DFT code each final energy had a search for lower electronic states with collinear spins, which doesn't try every magnetic order. There is no spin–orbit, zero-point or thermal term, and no vibrations were calculated. The free atom is in each method's lowest state, which needn't be the real atom's.", "search": "The learned potentials PET-MAD-S v1.6.0 and PET-OMat-S v1.0.0 (with D3) and a third one relaxed 370 random, grown and altered starts, and any that split or came within 4.3 Å of its periodic image was dropped. r²SCAN+rVV10 at 450 eV on a 2×2 k-mesh shifted off Γ began to relax 12 of their low structures, and went on with 6, of which 3 had the full settings. A potential also chose some of the relaxations' steps, but every structure here ends on DFT's own forces (at most 0.06 eV/Å, or 0.08 in the other relaxed methods).", "definitions": "A cluster is heaped if an atom sits on top of others, or stands over 1.2 Å above one and clearly further from the slab, so an upright one counts. Any other is called flat, and can be tilted, puckered or even three-dimensional. Either may be a saddle. One under which a bond of the slab has parted counts apart, as reacted. Reactions, alloying and defects weren't searched for. But for their difference, the energies are of the lower of flat and heaped, and a positive binding is a gain.", "known_errors": "This method missed our own marks against measurements. In r²SCAN+rVV10, dimers' binding on metals had a median error of 47% (0.09 eV; always guessing the measured median gives 34%), too strong in 6 of 14, with the right sign in 10 of 11 changes over 0.1 eV. Lone atoms' binding, nearly all on metals, had a median error of 26% (0.53 eV; always guessing the measured median gives 15%), too strong in 21 of 26, with the right sign in 48 of 62 changes over 0.1 eV. Whether the flat cluster of six is the lower gave the observed wetting in 50 of 59 pairs, and wrongly said 'wets' in 9 and 'does not wet' in 0, while guessing that metals alone are wetted gets 50. No nitride, silica or passivated face was among these. A search of twice the effort from another seed, on 25 random pairs of this sort, ended over 0.1 eV lower for 8 of 129 structures and as much higher for 1 (by at most 1.2 eV, or 11% of that one's binding against free atoms). It found 6 forms that the first hadn't, and missed 3. With a denser mesh (and a metal one layer thicker) or a wider sheet, the binding per atom of 12 clusters of four against free atoms moved by at most 0.09 eV (2%). Heaped less flat moved by at most 0.11 eV (10% of its mean size), but for one case whose new search missed the lowest heap, by 2.0 eV.", "energies_eV": {"heaped less flat, for the whole cluster (positive if flat is lower)": {"r²SCAN+rVV10": 1.94, "PBEsol": 2.41}, "binding per atom, against lone adatoms": {"r²SCAN+rVV10": -0.61, "PBEsol": -0.65}, "binding of the last atom, against a lone adatom": {"r²SCAN+rVV10": -0.87, "PBEsol": -0.9}, "energy per atom over the bulk metal": {"r²SCAN+rVV10": 0.23, "PBEsol": 0.14}, "binding per atom, against free atoms": {"r²SCAN+rVV10": 4.64, "PBEsol": 5.68}}, "agreement_on_the_sign": {"heaped less flat, for the whole cluster (positive if flat is lower)": "all 2 methods agree", "binding per atom, against lone adatoms": "all 2 methods agree"}, "changes_of_form": ["In RPBE the flat cluster reacted with the surface.", "The methods' values for the flat cluster are of unlike magnetic states, whose atoms' moments sum to 4.5 μB in r²SCAN+rVV10, 0.0 μB in RPBE and 0.0 μB in PBEsol."], "structures_in_r²SCAN+rVV10": {"surface_cell_ang": [[10.35, 0.0], [-5.17, 8.96]], "flat": {"shape": "planar", "raised_atoms": 0, "distances_between_neighbours_ang": [2.79, 2.79, 2.79], "each_atom's_nearest_in_the_slab_ang": ["O 2.01, O 2.01, O 2.02", "O 2.01, O 2.01, O 2.02", "O 2.01, O 2.01, O 2.02"], "heights_over_the_clean_slab's_highest_atom_but_H_ang": [1.22, 1.22, 1.22], "largest_move_of_a_slab_atom_but_H_ang": 0.32, "atoms'_Hirshfeld_moments_muB": [1.5, 1.5, 1.5], "moment_of_the_cell_muB": 4.6, "work_function_eV": 3.6, "binding_within_the_cluster_lifted_off_and_frozen_eV": 3.07, "binding_of_that_frozen_cluster_to_the_slab_eV": 10.85, "distance_to_its_periodic_image_ang": 8.1, "atoms_from_its_middle_ang": ["Ti -1.61 0.00 0.00", "Ti 0.81 1.40 0.00", "Ti 0.81 -1.40 0.00"], "nearest_slab_atoms_ang": ["O -0.95 -1.65 -0.95", "O 1.90 0.00 -0.95", "O -0.95 1.65 -0.95", "O -3.34 0.00 -1.04", "O 1.67 2.89 -1.04", "O 1.67 -2.89 -1.04", "Ti 0.00 0.00 -2.16", "Ti 2.65 1.49 -2.23", "Ti -0.04 3.04 -2.23", "Ti -2.61 1.55 -2.23", "Ti 2.65 -1.49 -2.23", "Ti -2.62 -1.55 -2.23", "Ti -0.04 -3.04 -2.23", "N 0.86 1.49 -3.38", "N -1.72 0.00 -3.38", "N 0.86 -1.49 -3.38"]}, "heaped": {"shape": "planar", "raised_atoms": 1, "distances_between_neighbours_ang": [2.6, 2.77, 2.88], "each_atom's_nearest_in_the_slab_ang": ["O 1.91, O 2.00, O 2.01", "O 3.52", "O 1.89, O 1.99, O 2.02"], "heights_over_the_clean_slab's_highest_atom_but_H_ang": [1.2, 3.4, 1.19], "largest_move_of_a_slab_atom_but_H_ang": 0.22, "bader_charge_e": 2.7, "atoms'_Hirshfeld_moments_muB": [1.0, 2.4, -0.4], "moment_of_the_cell_muB": 3.2, "work_function_eV": 3.14, "binding_within_the_cluster_lifted_off_and_frozen_eV": 3.25, "binding_of_that_frozen_cluster_to_the_slab_eV": 8.73, "distance_to_its_periodic_image_ang": 8.0, "atoms_from_its_middle_ang": ["Ti 0.17 1.39 -0.73", "Ti -0.32 0.10 1.47", "Ti 0.15 -1.49 -0.74"], "nearest_slab_atoms_ang": ["O -1.45 -1.55 -1.73", "O -1.45 1.48 -1.75", "O 1.09 -2.95 -1.72", "O 1.14 -0.04 -1.73", "O 1.08 2.88 -1.73", "Ti -0.63 -0.04 -2.99", "Ti -0.63 -3.10 -2.95", "Ti -0.63 3.02 -2.95", "Ti 2.02 -1.52 -2.95", "Ti 2.02 1.45 -2.96", "N 0.26 -1.54 -4.11", "N 0.26 1.47 -4.12"]}}, "lone_adatom": {"binding_against_the_free_atom_eV": {"r²SCAN+rVV10": 5.25, "RPBE": 5.13, "PBEsol": 6.33}, "in_r²SCAN+rVV10": {"each_atom's_nearest_in_the_slab_ang": ["O 1.90, O 1.90, O 1.90"], "heights_over_the_clean_slab's_highest_atom_but_H_ang": [1.06], "largest_move_of_a_slab_atom_but_H_ang": 0.2, "bader_charge_e": 1.64, "atoms'_Hirshfeld_moments_muB": [0.9], "moment_of_the_cell_muB": 0.8, "work_function_eV": 4.25}}, "free_atom's_unpaired_electrons": {"r²SCAN+rVV10": 4.0, "RPBE": 3.7, "PBEsol": 4.0}, "bulk_metal_cohesive_energy_eV": {"r²SCAN+rVV10": 4.88, "RPBE": 4.81, "PBEsol": 5.82}, "clean_slab_in_r²SCAN+rVV10": {"work_function_eV": 5.64}, "other_runs": "Those of the lone adatom, the clean slab and the other references are in this pair's record of two atoms, and each smaller cluster's in its own.", "run_times": ["relaxations with a learned potential, and not DFT, 4 runs (111 atoms): 1 to 17 s each on one shared H100.", "search for a cluster's structures on the learned potential PET-MAD-S v1.6.0 (111 atoms): 329 s on 8 vCPUs (AMD EPYC).", "search for a cluster's structures on the learned potential PET-OMat-S v1.0.0 (111 atoms): 368 s on 8 vCPUs (AMD EPYC).", "r²SCAN+rVV10 points of a first look at a cluster, in the DFT code, 5 runs (111 atoms): 199 to 688 s each on 16 vCPUs (AMD EPYC, Intel Xeon).", "r²SCAN+rVV10 points of a first look at a cluster (first steps chosen on PET-OMat-S v1.0.0, corrected to them), in the DFT code, 3 runs (111 atoms): 156 to 921 s each on 16 vCPUs (AMD EPYC, Intel Xeon).", "r²SCAN+rVV10 points of a first look at a cluster (first steps chosen on PET-MAD-S v1.6.0, corrected to them), in the DFT code, 4 runs (111 atoms): 329 to 847 s each on 16 vCPUs (Intel Xeon).", "r²SCAN+rVV10 points that relax a cluster, in the DFT code (111 atoms): 583 s on 16 vCPUs (Intel Xeon).", "r²SCAN+rVV10 points that relax a cluster (first steps chosen on PET-MAD-S v1.6.0, corrected to them), in the DFT code, 2 runs (111 atoms): 101 to 969 s each on 16 vCPUs (AMD EPYC, Intel Xeon).", "r²SCAN+rVV10 points that relax a cluster, with the search for lower states (first steps chosen on PET-MAD-S v1.6.0, corrected to them), in the DFT code, 2 runs (111 atoms): 536 to 1,314 s each on 32 vCPUs (AMD EPYC, Intel Xeon).", "r²SCAN+rVV10 points that relax a cluster, with the search for lower states (first steps chosen on PET-OMat-S v1.0.0, corrected to them), in the DFT code (111 atoms): 1,645 s on 32 vCPUs (AMD EPYC 9755).", "RPBE points that relax a cluster, with the search for lower states (first steps chosen on PET-MAD-S v1.6.0, corrected to them), in the DFT code, 2 runs (111 atoms): 732 to 2,152 s each on 32 vCPUs (AMD EPYC 9755, Intel Xeon).", "PBEsol points that relax a cluster, with the search for lower states (first steps chosen on PET-MAD-S v1.6.0, corrected to them), in the DFT code, 2 runs (111 atoms): 295 to 748 s each on 32 vCPUs (AMD EPYC, AMD EPYC 9755).", "r²SCAN+rVV10 single points of a cluster lifted off its slab, with the search for lower states, in the DFT code, 2 runs (3 atoms): 1,164 to 1,385 s each on 8 vCPUs (AMD EPYC, Intel Xeon)."]}